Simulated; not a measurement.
{"reaction": "Hf(CH3O)(MeCp)2(CH3) + cyclo[OSiH2OSiH2] → Hf(OSiH2OSiH2OCH3)(MeCp)2(CH3)", "site": "cyclo[OSiH2OSiH2] stands for a siloxane ring of two Si. The surface is silica.", "what": "Exchange, which opens the ring. It breaks Hf–O and Si–O, and makes Hf–O and Si–O.", "abbreviations": {"MeCp": "methylcyclopentadienyl, C6H7"}, "about": "In area-selective deposition, unwanted growth often starts at a few sites or flaws of the surface that should stay bare. This is one first reaction at such a site, of a precursor, a fragment of one, an inhibitor, a co-reactant or a by-product. The second reactant is a small molecule that stands for one site of a surface, and its other groups only cap the bonds that would go on into the solid. It's free in the gas, so it lacks the solid's stiffness, crowding and neighbouring sites, and a cap that bends round and binds can set a value or a trend. Each molecule is taken as a monomer, though some dimerise, as many of Al's do. The entropies and rates are those of two free molecules, so they don't give a chance of sticking to a surface. The reaction was listed by rule, so the same pair may react faster in another way, and its molecules may never have been made. A complex may be held by a cap, and needn't be the lowest. Formulas show which atoms were joined at the start, and no multiple bonds.", "method": {"program": "PySCF 2.15.1, in Gaussian basis sets with density fitting. Elements beyond Kr have scalar-relativistic core potentials, and lighter ones no relativity.", "search": "The learned potential OrbMol-v2 searched each molecule's shapes, conformers and spins. It sought the path from random guesses with the bonds half made, and by drawing the free molecules together, and followed each saddle down on both sides. Isomers of one complex are taken to interconvert freely.", "structures": "The lowest few forms of each molecule and the lowest path's saddles were relaxed in ωB97X-D3(BJ), in def2-TZVP with def2-SVP on C and H. So were that path's intermediates, and the reactants' complex and the deepest one where the potential binds them by over 34 kJ/mol, in one whole spin. That functional also gave the harmonic vibrations (by finite differences), the dipoles, the Mayer bond orders and the Hirshfeld charges, whose free atoms are spherical, spin-restricted Hartree–Fock ones.", "energies": "Single points on those structures in def2-TZVPD, with no counterpoise correction. ωB97M-V is the main method, and each molecule has the spin that is lowest in it. Open shells are unrestricted, and so is a singlet saddle, pair's complex or molecule with a partly filled d shell, where ωB97X-D3(BJ) finds that lower. Those states were tested for stability only in that functional, from which the others start. The d⁰ molecules of Cr, Ru and Os were tested too, unless a doubt says otherwise, but are taken as open shells only where all four functionals prefer that by 8 kJ/mol or more, since exact exchange favours it. Other singlet molecules are restricted and untested. r²SCAN has no exact exchange, and usually puts barriers too low. Spin–orbit coupling is left out, but for the levels of free O, OH and halogen atoms, which are from separate first-order PBE0 runs in our DFT code.", "thermal_terms": "Ideal gases at 1 bar, of rigid rotors with unscaled harmonic vibrations, each in one conformer. The entropy of modes under about 100 cm⁻¹ is damped by Grimme's formula. All the methods share these terms.", "rates": "Transition-state theory from the free reactants over each saddle, with Eckart's tunnelling. That is in series with their meeting, as hard spheres 5 Å across, and with the products' parting, by detailed balance with such a meeting (or for a single product, with its falling apart at kT/h). They're forward rates, in the limit of high pressure, with any complex in a steady state. An error of 10 kJ/mol changes one eightfold at 300 °C. The shared entropies' error can be tenfold too, and isn't in the spread."}, "known_errors": ["Against measurements on small molecules, ωB97M-V missed three of our five marks. Its reaction enthalpies are off by 7 kJ/mol on average (8%) in 27 cases with no transition metal, which passed, and by 20 (24%) in 14 with one, which missed. Its 16 rates of abstraction are off threefold on average, which passed. Its 12 other rates are off twentyfold, and their changes between like cases by 106%, which missed. The worst are its only two of transition metals: Ti(NMe2)4 with NH3 is ten million times too slow, for no known reason, and Fe(CO)4 with H2, which changes spin, 20,000 times too fast. Its 20 activation energies are off by 7 kJ/mol (42%), which missed. In that order CCSD(T), which lacks that Ti case, is off by 6%, 16%, elevenfold, eightfold and 21%. Four more cases have no calculated rate. Nearly all the rates are of silanes and germanes, and none is of Mo, W, Ru, Rh or Ir, nor of an exchange between centres, a silylation, an addition to an oxo or a transfer of O.", "In 47 random cases with a rate, most of them small, a separate search from other random starts gave one over ten times higher in 1 (2%), by 300,000 times, and over ten times lower in 2.", "DFT refines only the potential's lowest saddle for a stage, unless that fails. ", "No site's model was checked against a measurement on a surface. So a small difference between two sites may be chance."], "molecules": {"Hf(CH3O)(MeCp)2(CH3)": {"spin": "singlet", "reacting_bonds": ["Hf–O 1.95 Å, order 1.03"], "charges_e": ["Hf +0.56"], "dipole_D": 1.67, "symmetry_number": 1}, "cyclo[OSiH2OSiH2]": {"spin": "singlet", "reacting_bonds": ["Si–O 1.68 Å, order 1.06"], "charges_e": ["Si +0.50"], "dipole_D": 0.0, "symmetry_number": 4}, "Hf(OSiH2OSiH2OCH3)(MeCp)2(CH3)": {"spin": "singlet", "reacting_bonds": ["Hf–O 1.99 Å, order 0.88", "Si–O 1.65 Å, order 1.14"], "charges_e": ["Hf +0.58", "Si +0.46"], "dipole_D": 2.58, "symmetry_number": 1}}, "the_parted_bond_in_the_product": "Hf–O 4.16 Å, order 0.00", "reaction_enthalpy_at_298_K_kJ_mol": {"ωB97M-V": -166.4, "PW6B95-D3(BJ)": -161.9, "PBE0-D3(BJ)": -163.4, "r²SCAN-D4": -162.4, "range": "4.5 kJ/mol, 3% of their mean size", "signs": "agree"}, "of_which_zero_point_kJ_mol": 6.3, "reaction_entropy_at_298_K_J_mol_K": -164.0, "ωB97M-V_reaction_free_energy_at_1_bar_kJ_mol": {"100 °C": -103.9, "200 °C": -85.6, "300 °C": -67.2, "400 °C": -48.7}, "paths": [{"whole_spin": "singlet", "tries": 116, "path": "The lowest found. A lower one may exist.", "stages": [{"no_barrier": "On the potential the free reactants can fall together into an intermediate with both the old and the new bonds with no barrier. ωB97X-D3(BJ) single points at 24 places on that approach, from +8 to -120 kJ/mol over those molecules in their lowest spins, show none over 4 kJ/mol, though one between two of them wouldn't show, and that functional and basis tend to bind more than ωB97M-V does."}, {"saddle_between": "an intermediate with both the old and the new bonds and the product, by descents on the potential, whose saddle is like this one", "imaginary_mode_cm-1": "56i", "enthalpy_over_the_free_reactants_at_298_K_kJ_mol": {"ωB97M-V": -99.6, "PW6B95-D3(BJ)": -104.5, "PBE0-D3(BJ)": -93.4, "r²SCAN-D4": -89.9, "range": "14.6 kJ/mol, 15% of their mean size", "signs": "agree"}, "of_which_zero_point_kJ_mol": 11.8, "entropy_at_298_K_J_mol_K": -213.3, "parting": ["Hf–O 2.31 Å, order 0.31", "Si–O 1.84 Å, order 0.68"], "forming": ["Hf–O 2.15 Å, order 0.43", "Si–O 1.78 Å, order 0.70"], "charge_on_the_first_reactants_atoms_e": 0.22, "structure_Å": "Hf 0.00 0.00 0.00; C 0.31 -1.80 1.41; H 0.92 -1.57 2.30; H 0.80 -2.64 0.89; H -0.65 -2.17 1.79; C 1.91 -2.34 -1.87; H 1.20 -2.38 -2.71; H 1.60 -3.07 -1.12; H 2.90 -2.65 -2.25; C 1.97 -0.95 -1.30; C 1.60 0.25 -1.95; H 1.18 0.30 -2.96; C 1.80 1.34 -1.07; H 1.61 2.39 -1.29; C 2.35 0.82 0.13; H 2.65 1.39 1.01; C 2.46 -0.58 -0.01; H 2.84 -1.27 0.74; C -3.48 0.68 0.25; H -3.54 0.98 -0.81; H -4.31 1.17 0.79; H -3.66 -0.41 0.30; C -2.16 1.04 0.85; C -1.54 0.42 1.96; H -1.94 -0.45 2.50; C -0.32 1.09 2.24; H 0.38 0.82 3.03; C -0.19 2.15 1.32; H 0.63 2.86 1.27; C -1.30 2.11 0.45; H -1.50 2.80 -0.37; C -1.31 1.53 -2.77; H -2.31 1.99 -2.71; H -1.14 1.23 -3.82; H -0.55 2.27 -2.49; O -1.22 0.41 -1.92; O -1.13 -1.61 -0.88; Si -1.98 -1.12 -2.43; H -1.04 -1.56 -3.48; H -3.12 -0.38 -3.06; O -2.95 -2.51 -2.01; Si -2.11 -2.94 -0.67; H -1.36 -4.21 -0.76; H -2.89 -2.90 0.59"}], "lowest_complexes_found": [{"what": "an intermediate with both the old and the new bonds", "enthalpy_over_the_free_reactants_at_298_K_kJ_mol": {"ωB97M-V": -98.9, "PW6B95-D3(BJ)": -104.0, "PBE0-D3(BJ)": -93.7, "r²SCAN-D4": -88.6, "range": "15.4 kJ/mol, 16% of their mean size", "signs": "agree"}, "entropy_at_298_K_J_mol_K": -198.7, "parting": ["Hf–O 2.28 Å, order 0.35", "Si–O 1.77 Å, order 0.75"], "forming": ["Hf–O 2.19 Å, order 0.39", "Si–O 1.82 Å, order 0.66"], "charge_on_the_first_reactants_atoms_e": 0.2}, {"what": "the reactants' complex", "enthalpy_over_the_free_reactants_at_298_K_kJ_mol": {"ωB97M-V": -36.5, "PW6B95-D3(BJ)": -46.6, "PBE0-D3(BJ)": -40.7, "r²SCAN-D4": -33.9, "range": "12.7 kJ/mol, 32% of their mean size", "signs": "agree"}, "entropy_at_298_K_J_mol_K": -202.5, "parting": ["Hf–O 2.20 Å, order 0.39", "Si–O 1.72 Å, order 0.97"], "forming": ["Hf–O 4.12 Å, order 0.00", "Si–O 1.78 Å, order 0.67"], "other_bonds_between_the_two": ["Hf–Si 3.05 Å, order 0.29", "Hf–H 2.04 Å, order 0.39"], "charge_on_the_first_reactants_atoms_e": 0.25}]}], "rates": {"°C": [100, 200, 300, 400], "log10_rate_constant_cm3_per_molecule_and_s": {"ωB97M-V": [-9.6, -9.5, -9.5, -9.7], "PW6B95-D3(BJ)": [-9.6, -9.5, -9.5, -9.6], "PBE0-D3(BJ)": [-9.6, -9.5, -9.6, -10.0], "r²SCAN-D4": [-9.6, -9.5, -9.6, -10.2], "range": [0.0, 0.0, 0.1, 0.6]}, "ωB97M-V_log10_chance_per_collision": [0.0, 0.0, 0.0, -0.2], "ωB97M-V_limited_at_300_°C_by": "the reactants' meeting, so this is only a ceiling, and the need to line up can make the real rate far lower", "ωB97M-V_tunnelling_factor_at_the_highest_saddle": [1.0, 1.0, 1.0, 1.0]}, "doubts": ["Some of these results are doubtful; see the notes after them."], "notes_on_the_results": {"doubts": ["Its highest saddle lies below the free reactants in electronic energy, where transition-state theory overstates the rate."]}, "run_times": ["search over shapes, conformers and spins, with the learned potential OrbMol-v2, 2 runs (36 to 44 atoms): 297 to 811 s each on 16 vCPUs (AMD EPYC).", "ωB97X-D3(BJ) relaxations and vibrations, and single points in four functionals, in PySCF (36 atoms): 8,254 s on 16 vCPUs (AMD EPYC).", "search over shapes, conformers and spins, with the learned potential OrbMol-v2 (8 atoms): 16 s on 4 vCPUs (AMD EPYC).", "ωB97X-D3(BJ) relaxations and vibrations, and single points in four functionals, in PySCF (8 atoms): 87 s on 8 vCPUs (AMD EPYC).", "ωB97X-D3(BJ) relaxations and vibrations, and single points in four functionals, in PySCF (44 atoms): 15,702 s on 32 vCPUs (AMD EPYC).", "search for a reaction's path, with the learned potential OrbMol-v2 (44 atoms): 5,646 s on 16 vCPUs (AMD EPYC).", "ωB97X-D3(BJ) single points along a path, in PySCF (44 atoms): 1,784 s on 32 vCPUs (AMD EPYC).", "ωB97X-D3(BJ) saddle search and vibrations, and single points in four functionals, in PySCF (44 atoms): 13,863 s on 32 vCPUs (AMD EPYC).", "ωB97X-D3(BJ) relaxation of a complex, its vibrations, and single points in four functionals, in PySCF, 2 runs (44 atoms): 13,357 to 25,844 s each on 32 vCPUs (AMD EPYC)."]}